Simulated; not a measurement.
{"title": "He dissolved in ε-TaN, between its sites and at its vacancies", "series": ["He in conducting nitrides, at vacancies", "He in conducting nitrides, between the sites", "Light impurities in ε-TaN, at N vacancies", "Light impurities in ε-TaN, at Ta vacancies", "Light impurities in ε-TaN, between the sites"], "method": "Plane-wave PAW DFT in VASP 6.6.1, in a neutral periodic cell of the ideal crystal, of fixed size, with no spin–orbit coupling. The supercells have no spin, though PBEsol tested the guest's main structures for a moment. The learned potentials PET-MAD-S 1.6 and PET-OMAD-S 1.0 proposed structures and shaped the optimiser's steps, and give none of the values. r²SCAN relaxed them with quicker settings: a coarse 2×2×2 k-mesh, a smearing of 0.2 eV, a cutoff of 400 eV, and softer PAW datasets, some with fewer semicore shells. Those also gave the guest's force constants, by central differences with the host held still. Its final energies are single points at 500 eV, with the recommended or harder datasets, on a 6×6×5 mesh in the coarse mesh's density (Harris's energy), extrapolated from a smearing of 0.1 eV to none. For those each structure was given any symmetry that it had within 0.1 Å, and stretched to those datasets' lattice, which was relaxed at 800 eV. r²SCAN+rVV10, PBEsol and RPBE gave single points at those structures on the coarse mesh, stretched to each one's own lattice (for r²SCAN+rVV10 only to first order, by the pressure), and take r²SCAN's correction for the mesh and its force constants. Each relaxed its own gases and elements.", "search": "Each potential relaxed the guest from starts all over the crystal and within 2.8 Å of each vacancy, and shook the lowest forms. Forms with a neighbour of another element in the vacancy, and the guest at that neighbour's site, were also sought. r²SCAN screened the unlike low ones by single points, and relaxed the likeliest. A lower form can be missed, and the guest meets no other defect or guest. Twenty random cases were searched again, harder and from another seed but with the same potentials. They gave no lower interstitial, and one trap that was 0.04 eV lower. ", "definitions": "A solution energy is that of putting one guest atom in the crystal, in the lowest form found, and is positive where that costs energy. It's static unless it has the zero-point energies, of the guest and the gas alone. At a vacancy the guest may take the empty site or lie beside it, and the removed atom joins its own pure element (N₂ gas; body-centred cubic Ta), so those energies are lower in a crystal that is poor in that element, and the sites are not for one equilibrium. A binding energy is that gained when an interstitial guest meets a vacancy that is already there. A solubility is the guests per host atom in equilibrium with 1 bar of each named gas, for an ideal gas and guests that don't meet. Above about −2 it only says how far the guest's activity must fall for the solution to be dilute, and any compound that the guest forms with the host would cap it. Values at a temperature count the guest's own harmonic vibrations and its equivalent places, but not the host's vibrations, expansion, melting or changes of phase, which can be worth a decade or two. A relaxation volume is the defect's swelling of the crystal at a fixed shape: the rise in the cell's pressure times its volume, over the bulk modulus for an even scaling of the perfect crystal. A free crystal's can differ much where the crystal is anisotropic or its atoms shift under pressure, and a small one even in sign. The strain energy is roughly what the even swelling would release, and hasn't been taken off.", "known_errors": "We found no sound measurement for this sort of guest and host, so these values are unchecked. In tests, a still finer mesh moved solution and binding energies by up to 0.07 eV (6%) in eight cases, harder datasets at 600 eV by up to 0.04 eV (1%) in six, and a self-consistent density moved five solution energies by up to 0.03 eV (1%). Seventeen metals' vacancies were within 3% of a second program's. The fine mesh's own correction can be 0.6 eV (20 to 60%), so the other methods, which borrow it, aren't wholly independent. The cell's size wasn't tested. Relaxation volumes come from the coarse mesh, and were up to 12% off for five interstitials, and probably about 20% for copper's vacancy, though one doubtful test gave 50%.", "host": {"name": "ε-TaN", "structure": "the hexagonal ε phase", "space_group": "P-62m (189)", "r²SCAN lattice constants, Å": [5.209, 5.209, 2.912], "r²SCAN bulk modulus, under a uniform stretch with no relaxation, GPa": 334, "supercell": "96 sites, about 10 Å or more from their images", "formation energy, eV per atom": {"r²SCAN": -1.33, "r²SCAN+rVV10": -1.4, "PBEsol": -1.34, "RPBE": -0.98}, "r²SCAN mean Bader charges, e": {"Ta": 1.67, "N": -1.67}}, "forms": {"as an interstitial": {"solution energy, eV": {"from He gas": {"static": {"r²SCAN": 4.95, "r²SCAN+rVV10": 4.94, "PBEsol": 4.76, "RPBE": 5.04}, "with zero-point energies": {"r²SCAN": 5.04, "r²SCAN+rVV10": 5.03, "PBEsol": 4.94, "RPBE": 5.14}}}, "log₁₀ of the solubility in this form": {"under He": {"100 °C": {"r²SCAN": -73.9, "r²SCAN+rVV10": -73.8, "PBEsol": -72.4, "RPBE": -75.2}, "400 °C": {"r²SCAN": -43.8, "r²SCAN+rVV10": -43.7, "PBEsol": -43.0, "RPBE": -44.5}, "800 °C": {"r²SCAN": -29.9, "r²SCAN+rVV10": -29.8, "PBEsol": -29.3}}}, "r²SCAN's lowest form": {"form": "The guest lies 1.8 Å from the nearest site, which is one of Ta.", "guest's nearest atoms' distances, Å": {"Ta": [1.97, 1.97, 2.31, 2.31], "N": [2.26, 2.26, 2.26, 2.26, 2.56, 2.56]}, "guest's Bader charge, e": -0.1, "guest's Bader volume, Å³": 3.8, "quanta of the guest's vibrations, meV": [47, 67, 69], "relaxation volume, Å³": 4.5, "strain energy of the fixed cell, eV": 0.02, "atoms around the guest (x y z from it, Å)": "Ta -0.57 0.99 -1.61; Ta -0.57 0.99 1.61; N 1.48 0.89 -1.45; N -1.51 -0.84 -1.45; N 1.48 0.89 1.45; N -1.51 -0.84 1.45; Ta 2.21 -0.67 0.00; Ta -0.52 -2.25 0.00; N 1.06 -1.84 -1.43; N 1.06 -1.84 1.43; Ta 2.06 2.39 0.00; Ta -3.10 -0.59 0.00; N -1.58 2.73 -1.48; N -1.58 2.73 1.48"}, "other low forms": [{"static energy over that form, eV": {"r²SCAN": 0.03, "r²SCAN+rVV10": 0.02, "PBEsol": -0.1, "RPBE": -0.01}, "in r²SCAN": {"form": "The guest lies 1.57 Å from the nearest site, which is one of Ta.", "guest's nearest atoms' distances, Å": {"Ta": [1.71], "N": [1.74, 1.91, 1.91]}, "guest's Bader charge, e": -0.14, "guest's Bader volume, Å³": 3.1, "quanta of the guest's vibrations, meV": [51, 121, 179], "relaxation volume, Å³": 4.7, "strain energy of the fixed cell, eV": 0.02, "atoms around the guest (x y z from it, Å)": "Ta -0.85 1.48 0.00; N 0.87 -1.51 0.00; N 1.28 1.41 0.00; N -1.87 -0.40 0.00; Ta 1.85 -0.16 -1.47; Ta -0.79 -1.69 -1.47; Ta 1.85 -0.16 1.47; Ta -0.79 -1.69 1.47; Ta -0.79 1.36 -2.91; Ta -0.79 1.36 2.91; N 0.81 -1.40 -2.91; N 0.81 -1.40 2.91; N 3.42 -0.41 0.00; N -1.35 -3.16 0.00; N 1.26 1.35 -2.91; N -1.80 -0.42 -2.91; N 1.26 1.35 2.91; N -1.80 -0.42 2.91"}}]}, "at the N vacancy": {"solution energy, with the making of the vacancy, eV": {"from He gas": {"static": {"r²SCAN": 7.57, "r²SCAN+rVV10": 7.72, "PBEsol": 7.3, "RPBE": 6.85}, "with zero-point energies": {"r²SCAN": 7.69, "r²SCAN+rVV10": 7.84, "PBEsol": 7.42, "RPBE": 6.97}}}, "binding energy, eV": {"static": {"r²SCAN": 1.1, "r²SCAN+rVV10": 1.11, "PBEsol": 1.09, "RPBE": 1.05}, "with zero-point energies": {"r²SCAN": 1.07, "r²SCAN+rVV10": 1.08, "PBEsol": 1.15, "RPBE": 1.03}}, "log₁₀ of the vacancies per host atom that would trap half of the guests": {"100 °C": {"r²SCAN": -15.1, "r²SCAN+rVV10": -15.1, "PBEsol": -15.9, "RPBE": -14.5}, "400 °C": {"r²SCAN": -8.5, "r²SCAN+rVV10": -8.5, "PBEsol": -9.0, "RPBE": -8.2}, "800 °C": {"r²SCAN": -5.4, "r²SCAN+rVV10": -5.5, "PBEsol": -5.7, "RPBE": -5.2}}, "in r²SCAN": {"form": "The guest lies 1.11 Å from the nearest site, which is one of N. Site with no atom of its own within 0.7 Å: N (1.1 Å from the guest).", "guest's nearest atoms' distances, Å": {"Ta": [1.77, 2.12, 2.12], "N": [1.94]}, "guest's Bader charge, e": -0.17, "guest's Bader volume, Å³": 3.8, "quanta of the guest's vibrations, meV": [51, 61, 131], "relaxation volume, Å³": 2.4, "strain energy of the fixed cell, eV": 0.01, "atoms around the guest (x y z from it, Å)": "Ta 1.59 -0.79 0.00; N -1.80 -0.71 0.00; Ta -1.26 0.83 -1.49; Ta -1.26 0.83 1.49; N 0.41 -2.48 0.00; Ta -1.20 -2.23 -1.46; Ta -1.20 -2.23 1.46; N -2.25 2.02 0.00; Ta 1.42 2.26 -1.45; Ta 1.42 2.26 1.45; N 0.37 1.06 -2.93; N 0.37 1.06 2.93; Ta 1.42 -0.70 -2.89; Ta 1.42 -0.70 2.89; N -1.76 -0.73 -2.93; N -1.76 -0.73 2.93"}}}, "run_times": ["a perfect crystal, relaxed in r²SCAN in VASP, 3 runs (1 to 6 atoms): 60 to 465 s each on 32 vCPUs (AMD EPYC).", "a perfect crystal, relaxed in PBEsol in VASP, 2 runs (1 to 6 atoms): 65 to 263 s each on 32 vCPUs (Intel Xeon).", "a perfect crystal, relaxed in RPBE in VASP, 2 runs (1 to 6 atoms): 53 to 246 s each on 32 vCPUs (AMD EPYC).", "a perfect crystal, relaxed in r²SCAN+rVV10 in VASP, 2 runs (1 to 6 atoms): 73 to 305 s each on 32 vCPUs (AMD EPYC).", "a reference gas, relaxed in r²SCAN in VASP, with its vibrations, 2 runs (1 to 2 atoms): 48 to 351 s each on 16 vCPUs (AMD EPYC).", "a reference gas, relaxed in PBEsol in VASP, with its vibrations, 2 runs (1 to 2 atoms): 33 to 131 s each on 16 vCPUs (AMD EPYC).", "a reference gas, relaxed in RPBE in VASP, with its vibrations, 2 runs (1 to 2 atoms): 43 to 185 s each on 16 vCPUs (AMD EPYC).", "a reference gas, relaxed in r²SCAN+rVV10 in VASP, with its vibrations, 2 runs (1 to 2 atoms): 65 to 1,448 s each on 16 vCPUs (AMD EPYC).", "single points in r²SCAN and r²SCAN+rVV10 in VASP, with Bader charges by critic2, and r²SCAN's levels on the fine mesh, 9 runs (95 to 97 atoms): 1,438 to 6,087 s each on 32 vCPUs (AMD EPYC, Intel Xeon).", "a PBEsol single point in VASP, on the coarse mesh, 9 runs (95 to 97 atoms): 300 to 642 s each on 16 vCPUs (AMD EPYC, Intel Xeon).", "a RPBE single point in VASP, on the coarse mesh, 9 runs (95 to 97 atoms): 410 to 625 s each on 16 vCPUs (AMD EPYC, Intel Xeon).", "a search for forms and paths with the learned potential PET-MAD-S 1.6, which only proposes structures (97 atoms): 848 s on 8 vCPUs (AMD EPYC).", "a search for forms and paths with the learned potential PET-OMAD-S 1.0, which only proposes structures (97 atoms): 798 s on 8 vCPUs (AMD EPYC).", "the choice of the next runs, with any further paths from the learned potential PET-MAD-S 1.6, 7 runs: 2 to 423 s each on 4 vCPUs (AMD EPYC, Intel Xeon).", "a r²SCAN single point in VASP, to screen a proposed structure, 25 runs (95 to 97 atoms): 329 to 566 s each on 16 vCPUs (AMD EPYC, Intel Xeon).", "a r²SCAN relaxation in VASP, with the guest's force constants, 4 runs (96 to 97 atoms): 1,010 to 1,440 s each on 32 vCPUs (AMD EPYC, Intel Xeon).", "a r²SCAN search for a saddle in VASP, with the guest's force constants and a descent to its ends, 4 runs (97 atoms): 604 to 5,553 s each on 32 vCPUs (AMD EPYC, Intel Xeon).", "a r²SCAN search for a saddle in VASP, from an elastic band, with the guest's force constants and a descent to its ends (97 atoms): 6,046 s on 32 vCPUs (AMD EPYC).", "PBEsol single points in VASP, with and without spin, 4 runs (96 to 97 atoms): 793 to 1,110 s each on 16 vCPUs (AMD EPYC, Intel Xeon).", "a search for single sites' forms with the learned potential PET-MAD-S 1.6, which only proposes structures, 2 runs (95 atoms): 555 to 1,180 s each on 4 vCPUs (AMD EPYC).", "a search for single sites' forms with the learned potential PET-OMat-S 1.0, which only proposes structures, 2 runs (95 atoms): 402 to 789 s each on 4 vCPUs (AMD EPYC, Intel Xeon).", "a r²SCAN relaxation in VASP, 2 runs (95 atoms): 585 to 725 s each on 32 vCPUs (AMD EPYC, Intel Xeon).", "a search for the guest's forms at a vacancy with the learned potential PET-MAD-S 1.6, which only proposes structures, 4 runs (96 atoms): 292 to 366 s each on 8 vCPUs (AMD EPYC).", "a search for the guest's forms at a vacancy with the learned potential PET-OMAD-S 1.0, which only proposes structures, 2 runs (96 atoms): 219 to 263 s each on 8 vCPUs (AMD EPYC)."]}